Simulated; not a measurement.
{"formula": "CuMn2Se2S2", "space_group": "F-43m", "property": "orbital make-up of the electronic states", "method": {"name": "r²SCAN, with Löwdin's projections of the states", "program": "our DFT code", "known_error": "In our tests on 61 crystals, our DFT code and VASP agreed within 0.05 eV on a centre and 1 point on a share nine times in ten, but another choice of orbitals often changes a share by 10 to 60% of itself, and typically moves a centre by 0.1 eV, or by 0.3 for an early metal's d and 0.7 for a metal's p."}, "notes": ["Our DFT code projects the states on free atoms' orbitals, made orthogonal by Löwdin's method, and our own script averages over energy, so counts and shares are approximate.", "A shell's centre is the mean energy of the middle 80% of its filled states, over all its element's atoms, and its marks are the means around their 10% and 90% points. Its count includes its share of the bonds, so a formally empty shell has one too.", "Energies are from the Fermi level, and states are counted down to −12 eV, or −17 for Se 4p and S 3p. A shell may have gaps between its marks, so its centre is a mean and needn't be a level. Weight in a distant band can pull a mark far out, and the centre too.", "Densities of states are of both spins, and are converged to about 5%, except beside narrow peaks and in dips. Those at the Fermi level are averaged over about 0.1 eV, so beside a steep edge they take in its tail.", "The rest of the states lies in shells that aren't named, such as most elements' outer s, or in no orbital, as between the atoms. Most metals' empty p shells aren't projected on, so their neighbours' counts and shares take in part of that weight.", "These states are calculated without spin–orbit coupling, which would split Se 4p.", "The remaining notes are on the crystal's structure and ground state.", "Without a U, r²SCAN can turn an insulating sulfide or selenide with moments into a metal, as r²SCAN did GaV₄S₈ in our tests, though most such metals had no gap in HSE06 either.", "r²SCAN can give a metal moments that are too large, or that the real one lacks, and can choose the wrong order."], "caution": "The crystal's structure or ground state is in some doubt; see the notes after the results.", "structure": {"cell": {"a": 10.18}, "sites": [["Cu", "4a", 0, 0, 0], ["Cu", "4c", 0.25, 0.25, 0.25], ["Mn", "16e", 0.619, 0.619, 0.619], ["Se", "16e", 0.8677, 0.8677, 0.8677], ["S", "16e", 0.3814, 0.3814, 0.3814]], "relaxed_in": "r²SCAN", "starting_structure": "a guess, made by putting other elements into another crystal's structure, and relaxing or resizing it with learned potentials"}, "values": {"filled_shells": {"Cu 3d": {"electrons_per_atom": 9.6, "centre_eV": -2.52, "lower_mark_eV": -4.2, "upper_mark_eV": -1.3}, "Mn 3d": {"electrons_per_atom": 5.3, "centre_eV": -3.65, "lower_mark_eV": -5.1, "upper_mark_eV": -1.8}, "Se 4p": {"electrons_per_atom": 4.7, "centre_eV": -3.53, "lower_mark_eV": -5.7, "upper_mark_eV": -1.1}, "S 3p": {"electrons_per_atom": 4.8, "centre_eV": -3.73, "lower_mark_eV": -5.7, "upper_mark_eV": -1.2}}, "states_at_the_fermi_level_per_eV_per_atom": 0.36, "mean_states_per_eV_per_atom_in_ranges_from_the_fermi_level": {"−1.5 to 0 eV": 0.48, "−0.3 to 0 eV": 0.38, "0 to 0.3 eV": 0.3, "0 to 1.5 eV": 0.49}, "shares_at_the_fermi_level_percent": {"Se 4p": 30, "S 3p": 29, "Mn 3d": 26, "Cu 3d": 9, "the rest": 6}, "states_at_the_fermi_level_per_eV_per_atom_of_its_element": {"Cu 3d": 0.23, "Mn 3d": 0.33, "Se 4p": 0.38, "S 3p": 0.37}}, "ground_state": {"method": "r²SCAN", "program": "our DFT code", "energy_above_hull_meV_per_atom": 8, "magnetic_order": "ferromagnetic"}, "notes_on_the_results": {"notes": ["Within 1.5 eV of the Fermi level the density of states, per eV and atom and averaged over about 0.1 eV, is highest (0.93) at −1.40 eV. Within 1.5 eV of the Fermi level it is lowest (0.29) at +0.15 eV.", "The remaining notes are on the crystal's structure and ground state.", "The Mn ions lie on a symmetry axis and, by a rough count from the net moment, may have their d level partly filled, and no run started from a Jahn–Teller distortion that alternates from ion to ion. So r²SCAN could have missed a gap that needs such a distortion, or an order of the orbitals or charges."]}, "run_times": {"this_property": ["Our DFT code, r²SCAN single point with density of states (14 atoms, 6×6×6 k-mesh, 11×11×11 k-mesh for the density of states, spin-polarised): 46 s on 16 vCPUs (AMD EPYC)."]}}